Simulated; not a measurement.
{"formula": "Y2SiO4S", "space_group": "Pbcm", "property": "lattice thermal conductivity", "of": {"temperature_K": 300}, "method": {"name": "the phonons' Boltzmann equation with three-phonon, four-phonon and isotope scattering, and wave-like tunnelling between branches, on forces from r²SCAN", "program": "The DFT code, phono3py 4.13 and FourPhonon 1.3, with our own scripts for the force constants", "known_error": "In our test of r²SCAN near 300 K on 44 crystals that are bonded in three dimensions, it lay typically 13% above single crystals' measured values and 50% above polycrystals', and one in ten was off by a factor of 2."}, "notes": ["The crystal is taken as perfectly ordered, and any mixing of its elements on one kind of site, as in a solid solution, would usually lower the conductivity, and greatly if their masses differ widely.", "The conductivity is a mean over directions, for the perfect lattice as it is at 0 K, whether or not that survives to this temperature.", "The force constants were fitted to the forces in 46 randomly displaced supercells, with Born charges found by perturbation theory with r²SCAN.", "The strongest bonds set the cubic forces' share, which says little of a loosely held atom.", "The carriers' medians are weighted by the heat that each mode carries, and that of the free path needn't be the product of the other two. These medians follow whichever modes still carry the heat, so more scattering can raise them.", "Branches are counted from the lowest at each wavevector.", "The phonons' mesh has 147 wavevectors, and a listed mode's share of the heat is that of all its equivalent wavevectors together. The modes nearest Γ also stand for the longer waves that the mesh misses, so their shares, and those of the lowest frequencies, depend on the mesh.", "Tunnelling between branches is in the conductivity, and is left out of the shares of the heat and of the medians.", "An element's sites are numbered in the order in which the structure lists them.", "Wavevectors q are in the reciprocal axes of the conventional cell.", "The remaining notes are on the crystal's structure and ground state.", "The gap in r²SCAN is typically 20 to 30% too narrow, by our tests."], "structure": {"cell": {"a": 6.061, "b": 6.916, "c": 10.669}, "sites": [["Y", "4c", 0.1141, 0.25, 0], ["Y", "4d", 0.348, 0.529, 0.25], ["Si", "4c", 0.6192, 0.25, 0], ["O", "8e", 0.2184, 0.5679, 0.0289], ["O", "8e", 0.4575, 0.2383, 0.6218], ["S", "4d", 0.0353, 0.8278, 0.25]], "relaxed_in": "r²SCAN", "starting_structure": "a guess, made by putting other elements into another crystal's structure, and relaxing or resizing it with learned potentials"}, "values": {"conductivity_W_per_m_K": 3.9, "conductivity_by_axis_W_per_m_K": {"a": 3.0, "b": 5.3, "c": 3.2}, "isotopically_pure_conductivity_W_per_m_K": 3.9, "conductivity_in_100_nm_grains_W_per_m_K": 3.1, "conductivity_by_axis_within_one_100_nm_grain_W_per_m_K": {"a": 2.4, "b": 4.2, "c": 2.6}, "frequency_below_which_heat_is_carried_in_100_nm_grains_cm-1": {"50%": 88, "90%": 273}, "percent_of_heat_by_the_lowest_three_branches_in_100_nm_grains": 48, "lattice_thermal_diffusivity_mm2_per_s": 1.8, "isochoric_heat_capacity_MJ_per_m3_K": 2.2, "heat_carriers": {"median_free_path_nm": 15, "median_speed_km_per_s": 3.1, "median_lifetime_ps": 5.4, "percent_of_heat_capacity_that_carries_half_the_heat": 1.3}, "frequency_below_which_heat_is_carried_cm-1": {"50%": 73, "90%": 233}, "percent_of_heat_by_frequency_cm-1": {"0 to 50": 28, "50 to 100": 37, "100 to 150": 15, "150 to 200": 8, "200 to 250": 4, "250 to 300": 2, "300 to 350": 2, "over 350": 4}, "percent_of_heat_by_branch": {"1": 23, "2": 22, "3": 13, "4": 3, "5": 3, "6": 3, "7 to 96": 33}, "modes_that_carry_the_most_heat": [{"branch": 3, "at": "q = (0, 1/7, 0)", "equivalent_wavevectors": 2, "frequency_cm-1": 49, "speed_km_per_s": 6.8, "lifetime_ps": 18, "percent_of_heat": 4.2}, {"branch": 2, "at": "q = (0, 1/7, 0)", "equivalent_wavevectors": 2, "frequency_cm-1": 28, "speed_km_per_s": 4.0, "lifetime_ps": 34, "percent_of_heat": 2.8}, {"branch": 2, "at": "q = (1/7, 0, 0)", "equivalent_wavevectors": 2, "frequency_cm-1": 32, "speed_km_per_s": 3.8, "lifetime_ps": 26, "percent_of_heat": 2.4}, {"branch": 1, "at": "q = (0, 1/7, 1/3)", "equivalent_wavevectors": 4, "frequency_cm-1": 46, "speed_km_per_s": 3.6, "lifetime_ps": 13, "percent_of_heat": 2.3}, {"branch": 1, "at": "q = (1/7, 1/7, 0)", "equivalent_wavevectors": 4, "frequency_cm-1": 37, "speed_km_per_s": 3.4, "lifetime_ps": 19, "percent_of_heat": 2.3}, {"branch": 2, "at": "q = (0, 1/7, 1/3)", "equivalent_wavevectors": 4, "frequency_cm-1": 52, "speed_km_per_s": 4.0, "lifetime_ps": 11, "percent_of_heat": 2.3}, {"branch": 1, "at": "q = (1/7, 1/7, 1/3)", "equivalent_wavevectors": 8, "frequency_cm-1": 54, "speed_km_per_s": 3.3, "lifetime_ps": 9.4, "percent_of_heat": 2.3}, {"branch": 1, "at": "q = (0, 1/7, 0)", "equivalent_wavevectors": 2, "frequency_cm-1": 25, "speed_km_per_s": 3.6, "lifetime_ps": 35, "percent_of_heat": 2.2}], "heat_capacity_weighted_anharmonic_linewidth_percent_of_frequency": 1.7, "cubic_forces_at_classical_thermal_displacements_percent_of_harmonic": 14, "four_phonon_percent_of_heat_carrying_phonons_scattering": 4, "tunnelling_percent_of_conductivity": 11}, "ground_state": {"method": "r²SCAN", "program": "dft", "energy_above_hull_meV_per_atom": 0, "magnetic_order": "none"}, "notes_on_the_results": {"notes": ["The conductivity would be 4% higher without four-phonon scattering, and unchanged in the relaxation-time approximation.", "Our own correction for the longest sound waves, which phono3py's mesh samples poorly, gives 12% of the conductivity.", "The grains' walls are taken to scatter every phonon. The conductivity in grains includes 0.42 W/(m K) of tunnelling, which was calculated again with the walls' scattering added to the modes' widths. The values by axis within one grain include tunnelling.", "Tunnelling isn't calculated again for the mean values without four-phonon scattering and with one isotope of each element, but is held at 0.42 W/(m K).", "By the fitted force constants, the lowest optical mode at Γ is 79 cm⁻¹, moving the atoms mostly along b, with 73% of its kinetic energy on Y (71% on Y1) and 17% on O; and the lowest mode of the waves that double the cell, at q = (0, 0, 1/2), is 55 cm⁻¹, moving the atoms mostly along b, with 60% of its kinetic energy on Y (36% on Y1 and 24% on Y2), 19% on O (10% on O1) and 12% on S. A mode can be low because its atoms are heavy, so these shares needn't show which atom is held most loosely.", "A separate calculation of its harmonic spectrum, by frozen waves, found no imaginary mode at its own wavevectors."]}, "run_times": {"this_property": ["Drawing of randomly displaced supercells: 2 s on 4 vCPUs (AMD EPYC).", "r²SCAN single point, 50 runs: from 8 s (96 atoms, 2 k-points) to 46 s (160 atoms, 6 k-points) on 16 vCPUs (AMD EPYC), summing to 15 min.", "r²SCAN DFPT permittivity and Born charges with their ground state (32 atoms, 24 k-points, further k-points of its own for the field's response): 68 s on 16 vCPUs (AMD EPYC).", "phono3py and FourPhonon, phonon Boltzmann transport with three-phonon scattering and randomly sampled four-phonon processes, after a fit of force constants to given forces (32 atoms, 147 three-phonon q-points): 7.6 min on 16 vCPUs (AMD EPYC).", "Together these used 6.5 vCPU-hours."]}}